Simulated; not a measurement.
{"property": "migration barrier, by several methods", "host": "InGaAs2", "host_structure": "ordered zinc-blende", "defect": "interstitial Zn", "charge": 2, "unpaired_electrons": 0, "definition": "The highest point of the lowest path that was found on which the guest can travel without end in at least one direction, counted from the defect's lowest form (a form is a relaxed local minimum), at a fixed charge and spin. As for diffusion in equilibrium, the path needn't pass through that form, though a guest that starts there has to get out of it first. The guest may take a host atom's site while that atom stays beside it (within 3.3 Å for the lowest form, unless the path has a lower one, and about 4.7 Å on the way, or 0.3 Å more in the larger cell). It leaves out the energy to form the defect, and any trapping at others. That path is r²SCAN's, for travel within the (0 0 1) plane. A rough first look in r²SCAN tried the charges +2 and 0. This one was taken as the lowest of those over part of the gap. It needn't be the stable one at a given Fermi level.", "in_every_method": "The structures are r²SCAN's, in fixed supercells on the host's r²SCAN lattice, and the other methods' values are at those. A method shares the doubts of those that it builds on. There is no zero-point, thermal or spin–orbit term, and the two functionals have no added dispersion term. The values are for supercells with no spin polarisation, and a state with opposite moments on two parts of the defect can be lower. A charged cell has a uniform background, and no correction, which would nearly cancel in a barrier.", "check_against_measurements": "The measured barriers were of guests and vacancies, mostly in silicon, all under 2.1 eV, and none of a halogen. RPA+ and CCSD(T) came no nearer than r²SCAN. The search can miss a lower form or path, which no later method would mend, and a measured barrier can include trapping or be along a harder direction.", "methods": [{"method": "r²SCAN", "program": "dft", "how": "Plane-wave PAW DFT, on the host's r²SCAN lattice, with the supercell fixed and all atoms free. Forms were relaxed from many starts and joined by climbing-image elastic bands, in r²SCAN at 420 eV, in 64 sites with 2×2×2 k-points. The search then went on from its low forms and hops in 144 sites with one mean-value k-point. In all it took 67 relaxations and 17 bands in r²SCAN. r²SCAN's barrier is from single points on the deciding structures, at 520 eV with 2×2×2 k-points. Those runs were made earlier, and aren't among the times below.", "known_error": "It missed 20 measured barriers in covalent semiconductors by 0.11 eV on average (at worst 0.75 too low).", "barrier_eV": 0.72}, {"method": "HSE06", "program": "dft", "how": "r²SCAN's value, plus the change from r²SCAN to HSE06 in self-consistent single points, in 64 sites at 520 eV with 2×2×2 k-points.", "known_error": "It missed 20 measured barriers in covalent semiconductors by 0.14 eV on average (at worst 0.76 too low).", "barrier_eV": 0.72}, {"method": "RPA+ on r²SCAN's orbitals", "program": "dft", "how": "r²SCAN's value, plus the change from r²SCAN to exact exchange with random-phase correlation and a local short-range correction, evaluated once on r²SCAN's orbitals. That is for the whole cell of 64 sites at 500 eV, without the cores' correlation, at the one k-point (½, ½, 0).", "known_error": "It missed 19 measured barriers in covalent semiconductors by 0.11 eV on average (at worst 0.78 too low). Another k-point moved its change by up to 0.24 eV in a test with a small gap, and by 0.03 or less in four others.", "barrier_eV": 0.71, "each_run_with_its_scf": ["36.7 minutes on 32 vCPUs, with 27 GiB", "39.4 minutes on 32 vCPUs, with 28 GiB"]}, {"method": "RPA+ on HSE06's orbitals", "program": "dft", "how": "HSE06's value, plus the change from HSE06 to exact exchange with random-phase correlation and a local short-range correction, evaluated once on HSE06's orbitals. That is for the whole cell of 64 sites at 500 eV, without the cores' correlation, at the one k-point (½, ½, 0).", "known_error": "It missed 20 measured barriers in covalent semiconductors by 0.11 eV on average (at worst 0.77 too low). Other k-points moved its change by up to 0.05 eV in five hops in Si and Ge.", "doubts": ["Some of these results are doubtful; see the notes after them."], "barrier_eV": 0.72, "each_run_with_its_scf": ["51.5 minutes on 60 vCPUs, with 49 GiB", "75.0 minutes on 60 vCPUs, with 49 GiB"], "notes_on_the_results": {"doubts": ["The program warned of gap_may_close, as given below."]}}, {"method": "CCSD(T) embedded in RPA+", "program": "dft", "how": "The value in RPA+ on HSE06's orbitals, plus the change when coupled cluster with singles, doubles and perturbative triples replaces it for a region around the defect, in the same cell and at the same k-point. It keeps about 8 to 11 virtual natural orbitals for each occupied one, with an MP2 correction for more. The rest of the crystal stays in RPA+.", "known_error": "It missed 20 measured barriers in covalent semiconductors by 0.11 eV on average (at worst 0.73 too low). A larger region or more virtual orbitals moved it by up to 0.03 eV in five simple closed-shell hops.", "why_null": "It wasn't run, since a region of whole shells, with all the nearest neighbours of the atoms that change, would have over about 48 occupied orbitals, the limit that was set for these machines' memory.", "barrier_eV": null}], "warnings_in_those_runs": {"gap_may_close": "In an SCF for embedding: The band gap may be spurious or overestimated because this calculation uses exact exchange with too few k-points."}, "structures": {"about": "r²SCAN's places in the smaller cell, in Å, of the atoms near the change, at the minimum and then at the saddle, where like atoms are paired by nearness. The saddle needn't lie beside the minimum, so the arrows needn't show a single hop, and an atom's periodic image may be nearer to the guest than the place that is shown.", "unit_cell_ang": [[4.153, 0.0, 0.0], [0.0, 4.153, 0.0], [0.0, 0.0, 5.924]], "supercell_ang": [[0.0, 0.0, 11.847], [8.305, 8.305, 5.924], [-8.305, 8.305, -5.924]], "atoms": ["Zn 0.00 0.00 0.00 → -2.06 0.00 -1.20", "As -2.10 0.00 1.37 → -2.06 0.00 1.38", "As 0.01 -2.10 -1.37 → -0.02 -2.07 -1.36", "As 0.01 2.11 -1.37 → -0.02 2.07 -1.36", "As 2.12 0.00 1.37 → 2.11 0.00 1.37", "Ga -2.14 -2.15 0.00 → -2.06 -2.28 0.10", "Ga -2.14 2.15 0.00 → -2.06 2.28 0.10", "In 0.02 0.01 -3.07 → 0.09 0.00 -3.08", "In -4.15 0.00 -2.97 → -4.21 0.00 -3.08", "As -4.17 -2.07 -1.38 → -4.11 -2.07 -1.36", "As -4.17 2.08 -1.38 → -4.11 2.07 -1.36", "Ga 2.16 2.15 0.00 → 2.10 2.05 0.02", "Ga 2.16 -2.15 0.00 → 2.10 -2.05 0.02", "In 0.01 0.00 3.07 → 0.06 0.00 2.97"]}, "run_times": ["r²SCAN single point, in the DFT code, 2 runs (65 atoms): 37 to 40 s each on 16 vCPUs (AMD EPYC).", "HSE06 single point, in the DFT code, 2 runs (65 atoms): 233 to 244 s each on 16 vCPUs (AMD EPYC).", "RPA+ single point on r²SCAN's orbitals, in the DFT code, 2 runs (65 atoms): 2,203 to 2,367 s each on 32 vCPUs (AMD EPYC).", "RPA+ single point on HSE06's orbitals, in the DFT code, with no result, 2 runs (65 atoms): 1,045 to 1,183 s each on 32 vCPUs (AMD EPYC).", "RPA+ single point on HSE06's orbitals, in the DFT code, 2 runs (65 atoms): 3,092 to 4,499 s each on 60 vCPUs (Intel Xeon)."]}